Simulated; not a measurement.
{"material": "amorphous Mg₄₈Si₄₅Ti₇ oxynitride with 12% N", "family": "silicate, aluminate and oxynitride glasses", "design": {"Al": 0, "Mg": 48, "Sr": 0, "La": 0, "Y": 0, "Sc": 0, "Ta": 0, "Ti": 7, "nitrogen": 12}, "nominal_atomic_percent": {"Mg": 19.72, "Si": 18.49, "Ti": 2.88, "O": 51.84, "N": 7.07}, "method": "One small cell of this glass, which a learned potential quenched from the melt. r²SCAN in the DFT code relaxed the atoms without spin, in a cell whose volume the potential had set, and HSE06 was run on the result. A gap lies between a cell's highest filled and lowest empty levels at Γ, so tail and defect states count. The formation energy is from the elements' crystals and O₂ and N₂ molecules, with no correction. The quench is many orders of magnitude faster than any real melt's, and the glass has no hydrogen or pores, so a deposited film may be denser or lighter. This composition may crystallise, unmix or lose nitrogen when it is really melted.", "check_against_measurements": "None of these values has been checked against measurements.", "atoms_in_the_cell": {"Mg": 16, "N": 6, "O": 43, "Si": 15, "Ti": 3}, "shows_crystalline_order": false, "formation_energy_ev_per_atom": -2.713, "r2scan_gap_ev": 2.456, "hse06_gap_ev": 3.641, "relaxation": {"converged": true, "steps": 9, "energy_change_ev": -0.126, "largest_force_left_ev_per_angstrom": 0.024}, "structure_from_the_learned_potential": {"cubic_cell_side_angstrom": 10.067, "positions_angstrom": {"Mg": [[6.248, 1.073, 3.758], [6.736, 6.861, 8.24], [3.883, 9.232, 3.532], [8.178, 1.908, 7.062], [5.196, 3.972, 1.53], [1.233, 4.492, 3.105], [8.926, 9.595, 2.838], [4.202, 1.188, 6.151], [5.165, 4.103, 8.267], [3.883, 7.985, 8.608], [8.385, 5.77, 5.819], [7.913, 5.299, 2.985], [8.168, 2.11, 0.686], [1.976, 9.146, 6.371], [6.097, 8.064, 1.365], [9.462, 8.137, 7.207]], "N": [[8.445, 7.955, 8.932], [1.673, 1.072, 9.499], [10.059, 2.478, 7.653], [2.382, 3.098, 4.124], [3.908, 0.928, 0.291], [5.079, 2.724, 4.991]], "O": [[2.924, 6.817, 9.925], [4.024, 4.37, 10.009], [5.045, 6.07, 7.506], [5.402, 9.723, 2.253], [6.606, 0.931, 0.176], [8.369, 1.442, 2.533], [6.732, 3.279, 7.077], [7.538, 7.483, 6.448], [9.463, 5.179, 7.323], [2.52, 9.092, 1.456], [1.507, 4.599, 8.894], [4.994, 6.909, 4.911], [5.399, 2.158, 2.212], [9.042, 6.473, 4.108], [6.745, 5.178, 9.195], [7.246, 0.07, 7.296], [0.484, 7.61, 0.601], [3.524, 4.937, 5.713], [8.957, 0.776, 9.398], [5.816, 8.389, 9.382], [3.951, 2.353, 7.876], [0.561, 7.885, 5.667], [0.193, 1.451, 4.305], [7.041, 4.753, 4.795], [3.144, 7.548, 6.726], [1.544, 6.394, 3.544], [0.422, 9.825, 7.458], [7.237, 3.909, 1.355], [7.789, 2.27, 4.935], [8.492, 6.113, 0.971], [3.44, 9.956, 7.723], [8.047, 8.677, 1.3], [1.792, 1.317, 2.249], [0.447, 8.522, 3.059], [4.388, 4.775, 3.274], [5.218, 9.837, 5.108], [9.107, 3.882, 9.679], [6.21, 6.431, 2.496], [3.822, 7.395, 2.664], [2.626, 0.363, 4.704], [7.735, 9.597, 4.392], [1.893, 5.221, 1.393], [9.42, 3.807, 3.292]], "Si": [[3.821, 3.789, 4.557], [0.29, 1.027, 8.485], [4.854, 6.364, 3.366], [5.317, 0.925, 1.185], [1.799, 1.557, 3.89], [7.883, 4.816, 0.172], [9.002, 2.331, 3.746], [0.343, 7.336, 4.166], [2.601, 5.188, 9.98], [2.343, 0.543, 0.93], [6.553, 3.384, 5.464], [0.05, 4.052, 8.279], [8.964, 7.614, 0.426], [3.291, 1.176, 8.768], [4.104, 6.374, 6.22]], "Ti": [[7.398, 9.559, 9.114], [6.792, 9.055, 5.752], [1.91, 7.285, 1.734]]}}, "structure_relaxed_by_dft": {"cubic_cell_side_angstrom": 10.067, "positions_angstrom": {"Mg": [[6.191, 1.086, 3.762], [6.712, 6.854, 8.251], [3.848, 9.248, 3.487], [8.224, 1.906, 7.001], [5.166, 3.972, 1.537], [1.224, 4.501, 3.068], [8.901, 9.581, 2.82], [4.196, 1.177, 6.172], [5.158, 4.092, 8.272], [3.878, 8.042, 8.577], [8.388, 5.758, 5.833], [7.902, 5.302, 2.995], [8.194, 2.096, 0.678], [1.967, 9.137, 6.352], [6.056, 8.075, 1.347], [9.454, 8.144, 7.208]], "N": [[8.446, 7.973, 8.947], [1.684, 1.052, 9.5], [0.013, 2.455, 7.664], [2.372, 3.126, 4.088], [3.922, 0.935, 0.296], [5.067, 2.713, 4.985]], "O": [[2.914, 6.844, 9.87], [4.021, 4.394, 10.008], [5.039, 6.043, 7.516], [5.419, 9.739, 2.255], [6.619, 0.935, 0.175], [8.395, 1.425, 2.523], [6.74, 3.238, 7.068], [7.521, 7.467, 6.465], [9.441, 5.158, 7.353], [2.55, 9.118, 1.521], [1.508, 4.586, 8.91], [5.056, 6.883, 4.928], [5.398, 2.161, 2.207], [9.004, 6.505, 4.116], [6.765, 5.166, 9.193], [7.297, 0.046, 7.263], [0.466, 7.648, 0.649], [3.526, 4.945, 5.708], [8.978, 0.748, 9.415], [5.808, 8.398, 9.36], [3.976, 2.355, 7.891], [0.557, 7.838, 5.686], [0.199, 1.477, 4.324], [7.038, 4.744, 4.808], [3.19, 7.574, 6.682], [1.479, 6.409, 3.498], [0.428, 9.809, 7.467], [7.22, 3.912, 1.367], [7.781, 2.256, 4.913], [8.517, 6.084, 0.962], [3.434, 9.967, 7.721], [8.025, 8.642, 1.313], [1.762, 1.338, 2.241], [0.436, 8.572, 3.113], [4.402, 4.786, 3.279], [5.218, 9.825, 5.112], [9.094, 3.833, 9.695], [6.219, 6.448, 2.49], [3.826, 7.392, 2.717], [2.621, 0.382, 4.692], [7.737, 9.55, 4.4], [1.91, 5.277, 1.385], [9.406, 3.814, 3.285]], "Si": [[3.814, 3.792, 4.554], [0.302, 1.006, 8.496], [4.88, 6.367, 3.383], [5.335, 0.93, 1.177], [1.796, 1.578, 3.887], [7.885, 4.79, 0.176], [9.009, 2.329, 3.733], [0.311, 7.353, 4.171], [2.603, 5.218, 9.97], [2.354, 0.56, 0.939], [6.542, 3.373, 5.468], [0.058, 4.034, 8.289], [8.951, 7.602, 0.44], [3.303, 1.18, 8.775], [4.131, 6.365, 6.22]], "Ti": [[7.429, 9.557, 9.097], [6.787, 9.023, 5.736], [1.903, 7.318, 1.734]]}}, "run_times": ["a learned potential's quench at 7 K/ps in LAMMPS, 4 melts to a run, 4 runs (397 to 399 atoms): 3,172 to 4,195 s each on 4 vCPUs (AMD EPYC).", "a learned potential's quench of 6 small cells in LAMMPS (80 atoms): 386 s on 4 vCPUs (AMD EPYC).", "r²SCAN relaxation, 6 runs (80 to 83 atoms): 23 to 124 s each on 16 vCPUs (Intel Xeon).", "r²SCAN single point, 6 runs (80 to 83 atoms): 7 to 27 s each on 16 vCPUs (Intel Xeon).", "HSE06 single point, 6 runs (80 to 83 atoms): 18 to 34 s each on 16 vCPUs (Intel Xeon)."]}